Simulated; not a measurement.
{"formula": "Ba2CaMnN4", "space_group": "Pbca", "property": "orbital make-up of the electronic states", "method": {"name": "r²SCAN, with Löwdin's projections of the states", "program": "our DFT code", "known_error": "In our tests on 61 crystals, our DFT code and VASP agreed within 0.05 eV on a centre and 1 point on a share nine times in ten, but another choice of orbitals often changes a share by 10 to 60% of itself, and typically moves a centre by 0.1 eV, or by 0.3 for an early metal's d and 0.7 for a metal's p."}, "notes": ["Our DFT code projects the states on free atoms' orbitals, made orthogonal by Löwdin's method, and our own script averages over energy, so counts and shares are approximate.", "A shell's centre is the mean energy of the middle 80% of its filled states, over all its element's atoms, and its marks are the means around their 10% and 90% points. Its count includes its share of the bonds, so a formally empty shell has one too.", "What a shell has below the lowest energy that is counted, as in the 2s bands of N, O and F, is left out, so its count can be short.", "Energies are from the Fermi level, and states are counted down to −12 eV, or −17 for Ba 5p. A shell may have gaps between its marks, so its centre is a mean and needn't be a level. Weight in a distant band can pull a mark far out, and the centre too.", "Densities of states are of both spins, and are converged to about 5%, except beside narrow peaks and in dips. Those at the Fermi level are averaged over about 0.1 eV, so beside a steep edge they take in its tail.", "The rest of the states lies in shells that aren't named, such as most elements' outer s, or in no orbital, as between the atoms. Most metals' empty p shells aren't projected on, so their neighbours' counts and shares take in part of that weight.", "The empty d shells of Ba and Ca are projected on for the shares, and not for the counts.", "The d shells of Ba and Ca are wide enough to take in part of the neighbours' states, so their weight at the Fermi level can be too high.", "These states are calculated without spin–orbit coupling, which would split Ba 5p.", "The remaining notes are on the crystal's structure and ground state.", "r²SCAN can give a metal moments that are too large, or that the real one lacks, and can choose the wrong order."], "caution": "The crystal's structure or ground state is in some doubt; see the notes after the results.", "structure": {"cell": {"a": 9.673, "b": 11.564, "c": 10.099}, "sites": [["Ba", "8c", 0.1155, 0.1436, 0.0346], ["Ba", "8c", 0.1887, 0.6169, 0.7405], ["Ca", "8c", 0.036, 0.6046, 0.1151], ["Mn", "8c", 0.2202, 0.6224, 0.4066], ["N", "8c", 0.0971, 0.534, 0.3342], ["N", "8c", 0.137, 0.7266, 0.502], ["N", "8c", 0.1735, 0.1906, 0.2952], ["N", "8c", 0.1735, 0.0374, 0.5058]], "relaxed_in": "r²SCAN", "starting_structure": "a guess, made by putting other elements into another crystal's structure, and relaxing or resizing it with learned potentials"}, "values": {"filled_shells": {"Ba 5p": {"electrons_per_atom": 5.9, "centre_eV": -13.11, "lower_mark_eV": -14.9, "upper_mark_eV": -11.9}, "Mn 3d": {"electrons_per_atom": 5.0, "centre_eV": -4.51, "lower_mark_eV": -5.1, "upper_mark_eV": -2.3}, "N 2p": {"electrons_per_atom": 4.3, "centre_eV": -3.12, "lower_mark_eV": -4.7, "upper_mark_eV": -1.5}}, "states_at_the_fermi_level_per_eV_per_atom": 0.3, "mean_states_per_eV_per_atom_in_ranges_from_the_fermi_level": {"−1.5 to 0 eV": 0.17, "−0.3 to 0 eV": 0.37, "0 to 0.3 eV": 0.22, "0 to 1.5 eV": 0.28}, "shares_at_the_fermi_level_percent": {"N 2p": 42, "Mn 3d": 40, "Ba 5d": 9, "Ca 3d": 3, "the rest": 5}, "states_at_the_fermi_level_per_eV_per_atom_of_its_element": {"Ba 5d": 0.12, "Ca 3d": 0.065, "Mn 3d": 0.98, "N 2p": 0.26}}, "ground_state": {"method": "r²SCAN", "program": "our DFT code", "energy_above_hull_meV_per_atom": 0, "magnetic_order": "ferromagnetic", "kind_of_order_is_decided_in_this_method": false}, "notes_on_the_results": {"notes": ["Within 1.5 eV of the Fermi level the density of states, per eV and atom and averaged over about 0.1 eV, is highest (0.94) at the lower end of that range. Unaveraged, it is under 0.002, as in a gap or a very light band, from about −1.31 to −0.51 eV.", "The remaining notes are on the crystal's structure and ground state.", "The magnetic order is undecided, since the lowest states are too close to rank with confidence.", "The ground state's Fermi level lies about 0.5 eV above a gap of about 0.8 eV, with 8 electrons between them for every 64 atoms.", "Without a U, r²SCAN may turn an insulating nitride with moments into a metal: in our tests HSE06 opened a gap of over 0.3 eV in 12 of 40 such metals."]}, "run_times": {"this_property": ["Our DFT code, r²SCAN single point with density of states, 2 runs (64 atoms, 48 k-points, 294-point k-mesh for the density of states, spin-polarised): 12 to 14 min each on 16 vCPUs (AMD EPYC).", "Of these, the runs added for the analysis of the shells (methods run: r²SCAN) used 3.3 vCPU-hours.", "Of these, the runs added for the analysis of the Fermi level (methods run: r²SCAN) used 3.8 vCPU-hours.", "A calculation may also rest on runs that weren't added for it."]}}